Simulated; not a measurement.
{"formula": "Na2Ag(CO3)2", "space_group": "P2_1/c", "property": "band gap", "method": {"name": "HSE06, without phonons or spin–orbit coupling", "program": "dft", "known_error": "We have no test on such magnets, and in our tests on 44 magnetic insulators of 3d metals HSE06 missed the measured gap by 0.7 eV on average."}, "notes": ["Whether the gap is direct is judged in the zone of the magnetic cell, which is twice as large as the crystal's primitive cell and folds its bands.", "The remaining notes are on the crystal's structure and ground state.", "r²SCAN can choose the wrong magnetic order, or give one to a crystal that really has none."], "caution": "The crystal's structure or ground state is in some doubt; see the notes after the results.", "values": {"band_gap_eV": 1.92, "gap_type": "direct", "least_direct_gap_eV": 1.92, "sizes_of_the_largest_moments_within_atomic_spheres_μB": {"Ag": 0.49}}, "structure": {"cell": {"a": 5.769, "b": 8.32, "c": 6.314, "beta": 114.29}, "sites": [["Na", "4e", 0.3592, 0.0872, 0.6914], ["Ag", "2a", 0, 0, 0], ["C", "4e", 0.2104, 0.7267, 0.8822], ["O", "4e", 0.0086, 0.2403, 0.1164], ["O", "4e", 0.252, 0.577, 0.8488], ["O", "4e", 0.3779, 0.6669, 0.4143]], "relaxed_in": "r²SCAN", "starting_structure": "a guess, made by putting other elements into another crystal's structure, and relaxing or resizing it with learned potentials"}, "ground_state": {"method": "r²SCAN", "program": "dft", "energy_above_hull_meV_per_atom": 0, "band_gap_eV": 0.62, "magnetic_order": "antiferromagnetic", "kind_of_order_is_decided_in_this_method": false}, "notes_on_the_results": {"notes": ["The remaining notes are on the crystal's structure and ground state.", "The magnetic order is undecided, since the lowest states are too close to rank with confidence.", "The gap depends on the order: in r²SCAN and on the same k-points, another state, with a net moment of 1.0 μB per formula unit, has a gap that is 0.11 eV narrower."]}, "run_times": {"this_property": ["HSE06 single point with band energies (44 atoms, 18 k-points, bands at 6 k-points, spin-polarised): 44 s on 32 vCPUs (AMD EPYC)."]}}